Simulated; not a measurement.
{"property": "binding of a point defect to a dislocation", "host": "Cu", "host_structure": "fcc", "dislocation": "1/2⟨110⟩ 60° dislocation", "burgers_vector": "1/2⟨110⟩, 2.52 Å long", "line": "⟨110⟩", "glide_plane": "{111}", "defect": "Pd in place of Cu", "series": ["Substitutes for Cu, and its vacancy, at the 1/2⟨110⟩ 60° dislocation in Cu, by defect", "Pd in place of Cu at the dislocations of Cu, by dislocation", "Substitutional Pd at the 1/2⟨110⟩ 60° dislocation in fcc elements, by host"], "definition": "The defect's energy in the perfect crystal less that at its best place found at the core, each over the same cell without it, so that a positive value means attraction. The defect is defined by the atoms added and removed, and may take any shape.", "cell": "A periodic cell of 630 atoms, 7.6 Å long along the line, has two straight dislocations of opposite sign. Each lies 22 Å from the nearest other, and the cell was strained to cancel its mean normal stresses across the line, which leaves shear stresses of up to 0.9 GPa. Like dislocations repeat every 38 Å on a glide plane, which makes a split or spread core narrower than a lone one. One dislocation takes the defect.", "method": "Plane-wave PAW DFT in our DFT code, at 0 K, with no vibrations or spin–orbit coupling. Every run has a cutoff of 330 eV (the middle of its fade, and below the program's default for many elements), with our DFT code's larger frozen core for Cu, and Gaussian smearing of 0.25 eV. PBEsol relaxed the structures, at its own lattice. The values in r²SCAN and RPBE are single points on those, scaled to each one's own volume. Each supercell's energy follows our DFT code's search for lower electronic states, magnetic ones included. The reference is a perfect supercell of 243 atoms with the same length along the line. Forces are under 0.02 eV/Å, with the atoms over 10 Å across the line from the defect held, on a 1×1×2 k-mesh that is shifted by a quarter step. Half-shifted meshes of 2×3×8 and 3×3×8 in the two cells, run from the same moments with no new search, change PBEsol's binding by +0.05 eV, which is added to each method's value. They also decide between places within 0.08 eV.", "search": "At the core the learned potential PET-MAD made 42 relaxations, from unlike sites and from random leaps. DFT relaxed 4 structures: the lowest of those and some sites picked for their strain or bonding. The perfect crystal was searched likewise, with 1 in DFT.", "known_errors": "This kind of calculation narrowly missed its check against measurements. r²SCAN gave 9 of 13 bindings within a factor of 1.5 (median error 18%), while H in Al, N in Fe, O in Ta and Ag in Al were 36 to 70% too weak. Differences between like cases had 13 of 16 signs right, but a median error of 53%, where 50% was allowed. That covers only the hosts Al, Fe, Ni, Cu, Ag, Ta and W. In a test with embedded-atom potentials, this cell bound a vacancy 15% more strongly in Al and 26% more strongly in Cu than a cell over twice as wide. In 5 DFT repeats, a line at least half as long again changed the binding by 0.015 eV (3%) on average. In 11 random cases, a search twice as wide and from another seed changed none by over 0.03 eV (3%). On nine bindings in Al, Cu, Mo and W, eight of them in smaller cells, r²SCAN in VASP differed by 0.012 eV (2%) on average, and by at most 0.035 eV (9%). On 27 in Al, Nb and Ta it differed by 0.029 eV (4%) on average, and most for Fe, whose moments differed too: by 0.12 eV (14%) in Ta, and by 0.23 eV in Nb, where our DFT code found no binding. In 58 tests of r²SCAN, PBEsol and RPBE on small cells, these settings gave forces within 0.5% of those at 600 eV with the default cores.", "binding_energy_eV": {"PBEsol": 0.16, "r²SCAN": 0.17, "RPBE": 0.13}, "agreement": "All find attraction. They span 0.04 eV, or 26% of their mean size.", "by_place": {"about": "PBEsol's binding at each unlike place that it relaxed, on the relaxations' mesh, plus the finer meshes' change of the best place's binding. So the other rows can be 0.1 eV off.", "columns": ["x from the core's middle (Å)", "y", "the clean site's volume (% over the crystal's)", "nearest atoms", "binding (eV)"], "rows": [[-3.2, 1.2, 5.9, "13 Cu at 2.50–2.94 Å", 0.16], [-0.9, 1.2, 4.6, "12 Cu at 2.51–2.71 Å", 0.13], [15.7, -0.4, -0.2, "12 Cu at 2.54–2.57 Å", -0.01, "between the dislocations"], [-3.3, -0.8, -2.9, "12 Cu at 2.47–3.07 Å", -0.16]]}, "structures_in_PBEsol": {"about": "Of the main states. Atoms are given in Å from the guest, with z along the line, and at the core y normal to {111}. The crystal's nearest neighbours are 2.52 Å apart. A Löwdin charge depends on its basis, and suits only a comparison of the two places.", "clean_core": {"atoms_unlike_the_crystal's_by_common_neighbour_analysis_in_2.52_ang_of_line": {"hcp": 6, "other": 5}}, "at_the_core": {"ang_from_the_core's_middle": 3.5, "side": "away from the extra half-plane (stretched)", "clean_site's_Voronoi_volume_percent_over_the_crystal's": 5.9, "nearest_atoms": "13 Cu at 2.50–2.94 Å", "ang_off_its_site": 0.02, "host_atoms_that_moved_over_0.3_bonds": 0, "Lowdin_charge_e": -0.2, "moment_added_to_the_cell_muB": 0.0, "atoms": ["Pd 0.00 0.00 0.00", "Cu -0.09 -2.17 1.24", "Cu -0.09 -2.17 -1.32", "Cu -0.81 2.10 -1.19", "Cu -0.02 -0.01 -2.55", "Cu -0.02 0.00 2.55", "Cu 1.52 2.07 0.11", "Cu -0.80 2.08 1.36", "Cu 2.37 0.02 -1.26", "Cu 2.36 0.02 1.27", "Cu -2.38 0.09 -1.26", "Cu -2.38 0.09 1.27", "Cu 1.95 -2.08 -0.05", "Cu -2.14 -2.02 -0.03", "Cu 1.48 2.02 -2.41", "Cu 1.48 2.03 2.62", "Cu -3.07 2.15 0.07"]}, "in_the_perfect_crystal": {"nearest_atoms": "12 Cu at 2.55–2.56 Å", "ang_off_its_site": 0.0, "host_atoms_that_moved_over_0.3_bonds": 0, "Lowdin_charge_e": -0.21, "moment_added_to_the_cell_muB": 0.0, "atoms": ["Pd 0.00 0.00 0.00", "Cu 0.00 0.00 2.55", "Cu 0.00 0.00 -2.55", "Cu -2.22 0.00 -1.28", "Cu 2.22 0.00 1.28", "Cu -0.74 2.09 -1.28", "Cu 0.74 -2.09 1.28", "Cu -1.48 -2.09 0.00", "Cu 1.48 2.09 0.00", "Cu 0.74 -2.09 -1.28", "Cu 2.22 0.00 -1.28", "Cu -2.22 0.00 1.28", "Cu -0.74 2.09 1.28", "Cu 1.45 2.06 -2.52", "Cu -1.45 -2.06 2.52", "Cu 1.45 2.06 2.52", "Cu -1.45 -2.06 -2.52", "Cu 2.91 -2.06 0.00", "Cu -2.91 2.06 0.00"]}}, "run_times": ["PBEsol relaxation of the host alone in the dipole's cell, with a search for lower electronic states, in our DFT code (630 atoms): 127 s on one H100.", "a search of a defect's sites and shapes, with the learned potential PET-MAD, 2 runs (243 to 630 atoms): 129 to 151 s each on 16 vCPUs (AMD EPYC).", "PBEsol relaxation of the defect in the dipole's cell, with a search for lower electronic states, in our DFT code, 4 runs (630 atoms): 121 to 124 s each on one H100.", "PBEsol single point of the host alone in the dipole's cell, on a finer mesh, in our DFT code (630 atoms): 132 s on one H100.", "PBEsol single point of the defect in the dipole's cell, on a finer mesh, in our DFT code, 2 runs (630 atoms): 264 to 269 s each on one H100.", "r²SCAN single point of the defect in the dipole's cell, with a search for lower electronic states, in our DFT code (630 atoms): 182 s on one H100.", "r²SCAN single point of the host alone in the dipole's cell, with a search for lower electronic states, in our DFT code (630 atoms): 168 s on one H200.", "RPBE single point of the defect in the dipole's cell, with a search for lower electronic states, in our DFT code (630 atoms): 116 s on one H100.", "RPBE single point of the host alone in the dipole's cell, with a search for lower electronic states, in our DFT code (630 atoms): 108 s on one H200.", "PBEsol relaxation of the host alone in the perfect supercell, with a search for lower electronic states, in our DFT code (243 atoms): 452 s on 16 vCPUs (AMD EPYC).", "PBEsol relaxation of the defect in the perfect supercell, with a search for lower electronic states, in our DFT code (243 atoms): 749 s on 16 vCPUs (AMD EPYC).", "PBEsol single point of the host alone in the perfect supercell, on a finer mesh, in our DFT code (243 atoms): 25 s on one H100.", "PBEsol single point of the defect in the perfect supercell, on a finer mesh, in our DFT code (243 atoms): 24 s on one H100.", "r²SCAN single point of the defect in the perfect supercell, with a search for lower electronic states, in our DFT code (243 atoms): 28 s on one H100.", "r²SCAN single point of the host alone in the perfect supercell, with a search for lower electronic states, in our DFT code (243 atoms): 711 s on 16 vCPUs (AMD EPYC).", "RPBE single point of the defect in the perfect supercell, with a search for lower electronic states, in our DFT code (243 atoms): 20 s on one H100.", "RPBE single point of the host alone in the perfect supercell, with a search for lower electronic states, in our DFT code (243 atoms): 420 s on 16 vCPUs (AMD EPYC)."]}